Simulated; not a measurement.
{"reaction": "InCp + HI → InI + CpH", "what": "Protolysis in the gas: the I of HI takes the place of Cp on In, and that leaves with its H.", "abbreviations": {"CpH": "cyclopentadiene, C5H6", "Cp": "cyclopentadienyl, C5H5"}, "about": "One reaction of two uncharged molecules in the gas. The first is a precursor for atomic layer or chemical vapour deposition, a fragment of one or the product of its earlier exchanges, and the other a co-reactant, etchant, by-product or radical that it may meet. Such reactions run where doses overlap, and are only analogues of those on a surface. The reaction was listed by rule, so the same pair may react faster in another way, and its molecules may never have been made. Each is taken as a monomer, though some, such as BH3 and many of Al's, dimerise. Formulas show which atoms are joined, and no multiple bonds.", "method": {"program": "PySCF 2.15.1, in Gaussian basis sets with density fitting. Elements beyond Kr have scalar-relativistic core potentials, and lighter ones no relativity.", "search": "The learned potential OrbMol-v2 searched each molecule's shapes, conformers and spins. It sought the path from random guesses with the bonds half made, and by drawing the free molecules together, and followed each saddle down on both sides. Isomers of one complex are taken to interconvert freely.", "structures": "The lowest few forms of each molecule and the lowest path's saddles were relaxed in ωB97X-D3(BJ), in def2-TZVP with def2-SVP on C and H. So were that path's intermediates, and the reactants' complex and the deepest one where the potential binds them by over 34 kJ/mol, in one whole spin. That functional also gave the harmonic vibrations (by finite differences), the dipoles, the Mayer bond orders and the Hirshfeld charges, whose free atoms are spherical, spin-restricted Hartree–Fock ones.", "energies": "Single points on those structures in def2-TZVPD, with no counterpoise correction. ωB97M-V is the main method, and each molecule has the spin that is lowest in it. Open shells are unrestricted, and so is a singlet saddle, pair's complex or molecule with a partly filled d shell, where ωB97X-D3(BJ) finds that lower. Those states were tested for stability only in that functional, from which the others start. The d⁰ molecules of Cr, Ru and Os were tested too, unless a doubt says otherwise, but are taken as open shells only where all four functionals prefer that by 8 kJ/mol or more, since exact exchange favours it. Other singlet molecules are restricted and untested. r²SCAN has no exact exchange, and usually puts barriers too low. Spin–orbit coupling is left out, but for the levels of free O, OH and halogen atoms, which are from separate first-order PBE0 runs in our DFT code.", "CCSD(T)": "On restricted Hartree–Fock orbitals with a frozen core, in def2-TZVPP, plus MP2's change on going to def2-QZVPP. It isn't extrapolated to a complete basis. Transition metals' outer s and p shells, and the d shells of Ga to Br and In to I, are correlated in these valence bases with no counterpoise correction, which overbinds their saddles and complexes (by up to 26 kJ/mol, or 39%, in a few tests in MP2).", "thermal_terms": "Ideal gases at 1 bar, of rigid rotors with unscaled harmonic vibrations, each in one conformer. The entropy of modes under about 100 cm⁻¹ is damped by Grimme's formula. All the methods share these terms.", "rates": "Transition-state theory from the free reactants over each saddle, with Eckart's tunnelling. That is in series with their meeting, as hard spheres 5 Å across, and with the products' parting, by detailed balance with such a meeting (or for a single product, with its falling apart at kT/h). They're forward rates, in the limit of high pressure, with any complex in a steady state. An error of 10 kJ/mol changes one eightfold at 300 °C. The shared entropies' error can be tenfold too, and isn't in the spread."}, "known_errors": ["Against measurements on small molecules, ωB97M-V missed three of our five marks. Its reaction enthalpies are off by 7 kJ/mol on average (8%) in 27 cases with no transition metal, which passed, and by 20 (24%) in 14 with one, which missed. Its 16 rates of abstraction are off threefold on average, which passed. Its 12 other rates are off twentyfold, and their changes between like cases by 106%, which missed. The worst are its only two of transition metals: Ti(NMe2)4 with NH3 is ten million times too slow, for no known reason, and Fe(CO)4 with H2, which changes spin, 20,000 times too fast. Its 20 activation energies are off by 7 kJ/mol (42%), which missed. In that order CCSD(T), which lacks that Ti case, is off by 6%, 16%, elevenfold, eightfold and 21%. Four more cases have no calculated rate. Nearly all the rates are of silanes and germanes, and none is of Mo, W, Ru, Rh or Ir, nor of an exchange between centres, a silylation, an addition to an oxo or a transfer of O.", "In 47 random cases with a rate, most of them small, a separate search from other random starts gave one over ten times higher in 1 (2%), by 300,000 times, and over ten times lower in 2.", "DFT refines only the potential's lowest saddle for a stage, unless that fails. "], "molecules": {"InCp": {"spin": "singlet", "reacting_bonds": ["In–C 2.59 Å, order 0.27; summed over that group's 5 donor atoms, 1.35"], "charges_e": ["In +0.23"], "dipole_D": 0.81, "symmetry_number": 5}, "HI": {"spin": "singlet", "reacting_bonds": ["H–I 1.61 Å, order 0.99"], "dipole_D": 0.51, "symmetry_number": 1}, "InI": {"spin": "singlet", "reacting_bonds": ["In–I 2.70 Å, order 1.00"], "charges_e": ["In +0.30"], "dipole_D": 3.19, "symmetry_number": 1}, "CpH": {"spin": "singlet", "reacting_bonds": ["H–C 1.11 Å, order 0.92"], "dipole_D": 0.49, "symmetry_number": 2}}, "reaction_enthalpy_at_298_K_kJ_mol": {"ωB97M-V": -43.7, "PW6B95-D3(BJ)": -42.4, "PBE0-D3(BJ)": -48.6, "r²SCAN-D4": -41.7, "CCSD(T)": -36.4, "range": "12.2 kJ/mol, 29% of their mean size", "signs": "agree"}, "of_which_zero_point_kJ_mol": 13.2, "reaction_entropy_at_298_K_J_mol_K": 21.9, "ωB97M-V_reaction_free_energy_at_1_bar_kJ_mol": {"100 °C": -51.8, "200 °C": -53.7, "300 °C": -55.4, "400 °C": -57.1}, "paths": [{"whole_spin": "singlet", "tries": 216, "path": "The lowest found. A lower one may exist.", "stages": [{"saddle_between": "the reactants' complex and the products' complex, by descents in DFT", "imaginary_mode_cm-1": "883i", "enthalpy_over_the_free_reactants_at_298_K_kJ_mol": {"ωB97M-V": 46.2, "PW6B95-D3(BJ)": 30.4, "PBE0-D3(BJ)": 17.7, "r²SCAN-D4": 17.3, "CCSD(T)": 40.6, "range": "28.9 kJ/mol, 95% of their mean size", "signs": "agree"}, "of_which_zero_point_kJ_mol": -2.3, "entropy_at_298_K_J_mol_K": -128.0, "parting": ["In–C 2.84 Å, order 0.17; summed over that group's 5 donor atoms, 0.84", "H–I 1.79 Å, order 0.64"], "forming": ["In–I 3.27 Å, order 0.26", "H–C 1.62 Å, order 0.26"], "charge_on_the_first_reactants_atoms_e": 0.11, "structure_Å": "In 0.00 0.00 0.00; C 0.13 -2.54 1.25; H -0.85 -3.01 1.35; C 1.02 -2.71 0.17; H 0.87 -3.36 -0.69; C 2.19 -1.91 0.42; H 3.17 -2.12 -0.01; C 1.99 -1.26 1.69; H 2.71 -0.61 2.19; C 0.73 -1.64 2.19; H 0.29 -1.32 3.13; I 2.53 0.44 -2.03; H 2.34 -0.79 -0.74"}], "lowest_complexes_found": [{"what": "the products' complex", "enthalpy_over_the_free_reactants_at_298_K_kJ_mol": {"ωB97M-V": -77.1, "PW6B95-D3(BJ)": -78.4, "PBE0-D3(BJ)": -84.8, "r²SCAN-D4": -74.1, "range": "10.7 kJ/mol, 14% of their mean size", "signs": "agree"}, "entropy_at_298_K_J_mol_K": -113.6, "parting": ["In–C 3.18 Å, order 0.06; summed over that group's 5 donor atoms, 0.24", "H–I 5.57 Å, order 0.00"], "forming": ["In–I 2.74 Å, order 0.90", "H–C 1.10 Å, order 0.92"], "charge_on_the_first_reactants_atoms_e": 0.27}]}], "rates": {"°C": [100, 200, 300, 400], "log10_rate_constant_cm3_per_molecule_and_s": {"ωB97M-V": [-19.4, -18.0, -17.1, -16.4], "PW6B95-D3(BJ)": [-17.2, -16.3, -15.7, -15.2], "PBE0-D3(BJ)": [-15.4, -14.9, -14.5, -14.2], "r²SCAN-D4": [-15.4, -14.9, -14.5, -14.2], "CCSD(T)": [-18.6, -17.4, -16.6, -16.0], "range": [4.0, 3.1, 2.6, 2.2]}, "ωB97M-V_log10_chance_per_collision": [-9.8, -8.5, -7.6, -7.0], "ωB97M-V_limited_at_300_°C_by": "a saddle", "ωB97M-V_tunnelling_factor_at_the_highest_saddle": [1.7, 1.4, 1.2, 1.2]}, "run_times": ["search over shapes, conformers and spins, with the learned potential OrbMol-v2, 4 runs (2 to 11 atoms): 7 to 26 s each on 4 vCPUs (AMD EPYC, Intel Xeon).", "ωB97X-D3(BJ) relaxations and vibrations, and single points in four functionals, in PySCF, 4 runs (2 to 11 atoms): 11 to 326 s each on 4 vCPUs (AMD EPYC).", "search for a reaction's path, with the learned potential OrbMol-v2, 2 runs (13 atoms): 346 to 714 s each on 16 vCPUs (AMD EPYC).", "ωB97X-D3(BJ) saddle search and vibrations, and single points in four functionals, in PySCF (13 atoms): 965 s on 8 vCPUs (AMD EPYC).", "ωB97X-D3(BJ) relaxation of a complex, its vibrations, and single points in four functionals, in PySCF (13 atoms): 450 s on 8 vCPUs (AMD EPYC).", "CCSD(T) in a triple-zeta basis, and MP2 in that and a quadruple-zeta one, in PySCF, 2 runs (11 to 13 atoms): 624 to 2,381 s each on 16 vCPUs (AMD EPYC, Intel Xeon).", "CCSD(T) in a triple-zeta basis, and MP2 in that and a quadruple-zeta one, in PySCF, 2 runs (2 atoms): 5 to 44 s each on 4 vCPUs (AMD EPYC).", "CCSD(T) in a triple-zeta basis, and MP2 in that and a quadruple-zeta one, in PySCF (11 atoms): 295 s on 8 vCPUs (AMD EPYC)."]}